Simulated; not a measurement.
{"subject": "Segregation of Ru to the Σ5 (310)[001] symmetric tilt boundary of Ir (fcc)", "series": ["Guests at the Σ5 (310)[001] symmetric tilt boundary of Ir (fcc), in which the guest changes", "Ru at the grain boundaries of Ir (fcc), in which the boundary changes", "Ru at the Σ5 (310)[001] symmetric tilt boundary of fcc metals, in which the host changes"], "method": "Plane-wave PAW r²SCAN, at a cutoff of 570 eV, with no spin–orbit coupling, zero-point energy or entropy. The periodic cell has 176 sites and one guest for every 0.94 nm² of the boundary, 9.8 Å from its images. Its size is fixed, and its second boundary, whose atoms are held, is 13.8 Å away. The learned potential PET-MAD proposed forms at the boundary from 21 starts. r²SCAN relaxed 6 of those forms, mostly the likeliest to be lowest. The perfect crystal, in a cell of 108 sites, was searched likewise. The starts had the guest both on sites and in holes, and an atom that it replaces goes to the perfect crystal. A guest beside a vacancy wasn't tried, and a large one may lie lower there. Relaxations ran to 0.015 eV/Å, looser than the program's default, on 4 k-points with a Gaussian smearing of 0.25 eV. Each energy is a single point on 23 k-points, at a smearing of 0.15 eV, with a search for lower electronic states, extrapolated to no smearing. In those the program solves a few k-points and interpolates to the rest, which isn't its default, and the search's trials take a coarser mesh. The other cells' meshes are about as dense. The other methods are such single points on r²SCAN's lowest structures, scaled to their own volume of Ir: PBEsol (360 eV, lengths × 0.9959) and RPBE (360 eV, lengths × 1.011). Neighbours are an element's atoms up to 1.25 times as far as its nearest. A segregation energy is a form's energy less that of the guest's lowest form in the perfect crystal, so a negative one means that the boundary binds it. Whether the guest would dissolve or precipitate isn't tested.", "known_errors": "In our tests on 14 cases in metals, twice the area moved the lowest segregation energy by 0.04 eV on average (6% of the mean size, and at most 0.20 eV), and the change in the work of separation by 0.05 eV on average (5% of the mean size, and at most 0.39 eV). Harder searches on other potentials found a form over 0.05 eV lower, in the bulk or at the boundary, in none of 40 random cases, and on the faces in 1 of 40.", "lab_check": "This sort missed its lab check, of segregation energies in metals. Differences between guests' enthalpies in one metal were off by 0.43 eV, or 139% of their measured size. The median of three of our higher-energy boundaries stood for a polycrystal. Ours is the lowest site's energy at 0 K, while a measurement is made hot, and averages over many sites.", "clean_boundary": {"method": "r²SCAN", "crystal": "fcc", "sigma": 5, "disorientation_deg": 36.87, "energy_J_m2": 1.66, "excess_volume_A": 0.41, "work_of_separation_J_m2": 5.01, "roomiest_hole_radius_A": 2.13, "roomiest_hole_radius_in_the_bulk_A": 1.92, "repeat_in_coincidence_cells": 1, "found_by": "A search of 1,660 trials on interatomic potentials, ranked by the learned PET-MAD, varied the grains' slide, the boundary's number of atoms and its repeat, at the crystal's composition. r²SCAN relaxed the lowest candidates, and this is the lowest of those that ended soundly, or the simplest that ties with it."}, "in_the_perfect_crystal": [{"form": "in place of Ir", "r²SCAN": {"site_without_the_guest": {"neighbours": "12 Ir at a mean 2.72 Å", "Voronoi_volume_A3": 14.2}, "guest_to_neighbours_A": {"Ir": [2.71, 2.71, 2.71, 2.71, 2.71, 2.71, 2.71, 2.71, 2.71, 2.71, 2.71, 2.71]}, "guest_Voronoi_volume_A3": 14.0, "largest_move_of_the_host_A": 0.01, "guest_Bader_charge_e": 0.38}}], "at_the_boundary": [{"form": "in place of Ir, 3.5 Å from the plane (the tightest site)", "such_places_per_nm2": 8.56, "r²SCAN": {"site_without_the_guest": {"neighbours": "12 Ir at a mean 2.71 Å", "Voronoi_volume_A3": 14.1}, "guest_to_neighbours_A": {"Ir": [2.63, 2.63, 2.7, 2.71, 2.71, 2.71, 2.71, 2.72, 2.72, 2.73, 2.73, 2.74]}, "guest_Voronoi_volume_A3": 14.0, "largest_move_of_the_host_A": 0.02, "guest_Bader_charge_e": 0.42, "segregation_energy_eV": -0.07}}, {"form": "in place of Ir, 2.9 Å from the plane", "such_places_per_nm2": 8.56, "r²SCAN": {"site_without_the_guest": {"neighbours": "12 Ir at a mean 2.71 Å", "Voronoi_volume_A3": 14.2}, "guest_to_neighbours_A": {"Ir": [2.65, 2.66, 2.68, 2.68, 2.7, 2.7, 2.72, 2.72, 2.72, 2.73, 2.73, 2.73]}, "guest_Voronoi_volume_A3": 14.0, "largest_move_of_the_host_A": 0.02, "guest_Bader_charge_e": 0.38, "segregation_energy_eV": 0.02}}, {"form": "in place of Ir, 2.3 Å from the plane", "such_places_per_nm2": 8.56, "r²SCAN": {"site_without_the_guest": {"neighbours": "11 Ir at a mean 2.70 Å", "Voronoi_volume_A3": 14.8}, "guest_to_neighbours_A": {"Ir": [2.61, 2.62, 2.68, 2.68, 2.69, 2.69, 2.71, 2.71, 2.73, 2.75, 2.76]}, "guest_Voronoi_volume_A3": 14.6, "largest_move_of_the_host_A": 0.03, "guest_Bader_charge_e": 0.4, "segregation_energy_eV": 0.04}}, {"form": "in place of Ir, 1.8 Å from the plane", "such_places_per_nm2": 8.56, "r²SCAN": {"site_without_the_guest": {"neighbours": "10 Ir at a mean 2.67 Å", "Voronoi_volume_A3": 14.9}, "guest_to_neighbours_A": {"Ir": [2.49, 2.62, 2.62, 2.64, 2.66, 2.66, 2.71, 2.71, 2.73, 2.73]}, "guest_Voronoi_volume_A3": 14.7, "largest_move_of_the_host_A": 0.03, "guest_Bader_charge_e": 0.37, "segregation_energy_eV": 0.13}}, {"form": "in place of Ir, 1.1 Å from the plane (the roomiest site)", "such_places_per_nm2": 8.56, "r²SCAN": {"site_without_the_guest": {"neighbours": "10 Ir at a mean 2.75 Å", "Voronoi_volume_A3": 16.6}, "guest_to_neighbours_A": {"Ir": [2.68, 2.7, 2.7, 2.7, 2.73, 2.74, 2.77, 2.77, 2.8, 2.8]}, "guest_Voronoi_volume_A3": 16.5, "largest_move_of_the_host_A": 0.03, "guest_Bader_charge_e": 0.38, "segregation_energy_eV": 0.15}}, {"form": "in place of Ir, 0.6 Å from the plane", "such_places_per_nm2": 8.56, "r²SCAN": {"site_without_the_guest": {"neighbours": "9 Ir at a mean 2.68 Å", "Voronoi_volume_A3": 15.4}, "guest_to_neighbours_A": {"Ir": [2.48, 2.6, 2.61, 2.63, 2.64, 2.76, 2.76, 2.79, 2.79]}, "guest_Voronoi_volume_A3": 15.2, "largest_move_of_the_host_A": 0.03, "guest_Bader_charge_e": 0.33, "segregation_energy_eV": 0.24}}], "lowest_form": {"segregation_energy_eV": {"r²SCAN": -0.07, "PBEsol": -0.06, "RPBE": -0.06}, "agreement": "The methods agree on the sign. In r²SCAN, PBEsol and RPBE the boundary binds the guest. They span 0.01 eV, or 14% of the largest."}, "cohesion": {"method": "The cell is parted at the weakest cut that was found for the clean boundary (others may be as weak) by 13 Å of vacuum, with a dipole correction, and relaxed. The change in the work of separation is the guest's energy on the faces less that in its lowest form at the boundary (Rice and Wang's measure), so a positive one strengthens it and a negative one embrittles it. This is ideal brittle parting, with no plasticity, and it matters only as far as the guest gathers there. r²SCAN relaxed 3 of the potential's forms on the faces. Some places that would also draw an added Ir atom out of the perfect crystal aren't counted for an added guest.", "lab_check": "This sort passed its lab check, of the sign of a guest's effect on cohesion in metals. Most of those measurements are loose, and the size of the change is unchecked.", "with_the_guest_in_its_lowest_form_on_or_just_under_either_face": {"form": "in place of Ir, 2.9 Å beneath the outermost plane of a face", "r²SCAN": {"site_without_the_guest": {"neighbours": "12 Ir at a mean 2.70 Å", "Voronoi_volume_A3": 14.0}, "guest_to_neighbours_A": {"Ir": [2.64, 2.67, 2.67, 2.67, 2.68, 2.68, 2.7, 2.71, 2.71, 2.72, 2.72, 2.75]}, "guest_Voronoi_volume_A3": 13.8, "largest_move_of_the_host_A": 0.03, "guest_Bader_charge_e": 0.43, "change_in_work_function_eV": -0.01, "segregation_energy_eV": -0.06}, "change_in_work_of_separation_eV_per_guest": {"r²SCAN": 0.02, "PBEsol": 0.02, "RPBE": 0.01}, "at_this_coverage": {"r²SCAN": {"J_m2": 0.0, "percent_of_the_clean_work": 0.1}}, "agreement": "In r²SCAN, PBEsol and RPBE the value is within 0.05 eV of zero."}, "with_the_guest_left_where_that_cut_finds_it": "the same form"}, "structure": {"about": "The lowest form at the boundary, relaxed in r²SCAN, in Å, from the guest outwards. The boundary is normal to z.", "cell": [[7.69, 6.079, 0.0], [-7.69, 6.079, 0.0], [0.0, 0.0, 27.56]], "atoms": "Ru 0.00 0.00 0.00; Ir 1.91 0.58 1.71; Ir -1.92 0.58 1.71; Ir 0.00 2.42 1.20; Ir -1.91 1.80 -0.66; Ir 1.91 1.80 -0.66; Ir 0.00 -1.22 2.42; Ir 0.00 1.18 -2.44; Ir 1.92 -0.62 -1.83; Ir -1.92 -0.62 -1.83; Ir 1.91 -1.85 0.60; Ir -1.92 -1.85 0.60; Ir 0.00 -2.45 -1.23; Ir 0.00 3.62 -1.23; Ir 0.00 -3.65 1.21; Ir 3.84 0.00 -0.02; Ir -3.84 0.00 -0.02; Ir 0.00 -1.25 -3.65; Ir -1.92 -0.12 4.11; Ir 1.92 -0.12 4.11; Ir 1.92 2.92 2.93; Ir -1.92 2.92 2.93; Ir 1.92 4.22 0.61; Ir -1.92 4.22 0.61; Ir 3.84 2.43 1.21; Ir -3.84 2.43 1.21; Ir 3.84 -1.23 2.43; Ir 3.84 1.19 -2.45; Ir -3.84 1.19 -2.45; Ir -3.85 -1.23 2.43; Ir 1.92 -3.16 2.93; Ir -1.93 -3.16 2.93; Ir 3.84 -2.45 -1.23; Ir -3.84 -2.45 -1.23; Ir -1.92 0.59 -4.27; Ir 1.92 0.59 -4.27; Ir -1.92 -4.27 -0.66; Ir 1.92 3.03 -3.08; Ir 1.92 -4.27 -0.66; Ir -1.92 3.03 -3.08; Ir 1.92 -3.05 -3.08; Ir -1.92 -3.05 -3.08; Ir 0.00 1.81 4.61; Ir 0.00 4.87 2.44; Ir -3.85 -1.25 -3.65; Ir 3.85 -1.25 -3.65; Ir 0.00 2.41 -4.90; Ir 0.00 -4.89 -2.45; Ir 0.00 -0.61 5.84; Ir 5.76 0.58 1.71; Ir -5.77 0.58 1.71; Ir 0.00 4.83 -3.65; Ir 0.00 -0.03 -6.07; Ir 0.00 6.08 -0.01; Ir 5.77 -0.63 -1.83; Ir -5.77 -0.63 -1.83; Ir -1.92 -1.84 -5.50; Ir 1.92 -1.84 -5.50; Ir 0.00 -3.67 -4.90; Ir 1.92 -2.46 5.33; Ir -1.92 -2.46 5.33; Ir 3.84 1.81 4.61; Ir -3.85 1.81 4.61; Ir 0.00 -4.27 4.61; Ir -3.84 2.40 -4.90; Ir 3.84 2.40 -4.90; Ir 1.92 3.62 5.33; Ir -1.92 3.62 5.33; Ir 1.92 1.18 6.44; Ir -1.92 1.18 6.44; Ir 3.84 -0.61 5.84; Ir -3.85 -0.61 5.84; Ir -5.77 -0.12 4.11; Ir 5.77 -0.12 4.11; Ir 3.84 -0.03 -6.07; Ir -3.84 -0.03 -6.07; Ir -1.92 4.24 -5.50; Ir 1.93 4.24 -5.50; Ir 5.77 0.59 -4.28; Ir -5.77 0.59 -4.28; Ir -1.92 1.78 -6.72; Ir 1.92 1.78 -6.72; Ir 0.00 3.04 7.06; Ir 0.00 -3.04 7.06; Ir 0.00 -2.45 -7.34; Ir 0.00 5.47 5.84; Ir -1.92 -1.23 7.71; Ir 1.92 -1.23 7.71; Ir 0.00 3.64 -7.34; Ir -1.92 -0.65 -7.94; Ir 1.93 -0.65 -7.94; Ir 1.92 -4.30 -6.72; Ir -1.92 -4.30 -6.72; Ir 0.00 0.58 8.28; Ir 0.00 1.20 -8.44; Ir 0.00 6.05 -6.07; Ir 3.84 3.04 7.06; Ir -3.85 3.04 7.06; Ir -3.84 -2.45 -7.34; Ir 3.85 -2.44 -7.34; Ir 5.77 1.18 6.44; Ir -5.77 1.18 6.44; Ir 3.84 0.58 8.28; Ir -3.85 0.58 8.28; Ir -3.84 1.20 -8.44; Ir 3.85 1.20 -8.44; Ir 1.92 2.41 8.88; Ir -1.92 2.41 8.88; Ir 0.00 -1.85 9.50; Ir -5.77 -1.23 7.71; Ir 5.77 -1.23 7.71; Ir 0.00 -1.14 -9.66; Ir 0.00 -4.88 -8.44; Ir 1.92 -3.67 8.88; Ir -1.92 -3.67 8.88; Ir -5.76 -0.65 -7.94; Ir -1.92 3.00 -9.17; Ir 1.92 3.00 -9.17; Ir 5.77 -0.65 -7.94; Ir -1.92 -3.08 -9.17; Ir 1.92 -3.08 -9.17; Ir 0.00 -5.50 8.28; Ir -1.92 -0.01 10.13; Ir 1.92 -0.01 10.13; Ir 0.00 4.23 9.50; Ir -3.84 -1.85 9.50; Ir 3.85 -1.85 9.50; Ir -3.84 -1.14 -9.66; Ir 3.85 -1.14 -9.66; Ir 0.00 1.79 10.70; Ir 0.00 4.94 -9.66; Ir 0.00 1.90 -10.85; Ir -1.92 -0.04 -11.34; Ir 1.92 -0.04 -11.34; Ir -3.84 1.79 10.70; Ir 3.85 1.79 10.70; Ir 0.00 -4.29 10.70; Ir 0.00 -4.18 -10.85; Ir -5.77 -0.01 10.13; Ir 5.77 -0.01 10.13; Ir -3.84 1.90 -10.85; Ir 3.85 1.90 -10.85; Ir -1.92 -2.45 11.33; Ir 1.92 -2.45 11.33; Ir 0.00 -0.64 11.94; Ir -1.92 3.63 11.33; Ir 1.92 3.63 11.33; Ir 0.00 -1.84 -12.07; Ir -3.84 -0.64 11.94; Ir 3.85 -0.64 11.94; Ir -5.77 -0.04 -11.34; Ir 5.77 -0.04 -11.34; Ir -1.92 1.20 12.55; Ir 1.92 1.20 12.55; Ir 0.00 4.24 -12.07; Ir -3.84 -1.84 -12.07; Ir 3.85 -1.84 -12.07; Ir -1.92 2.39 -12.57; Ir 1.93 2.39 -12.57; Ir 0.00 5.44 11.94; Ir 0.00 0.59 -13.17; Ir -1.92 -3.69 -12.57; Ir 1.93 -3.69 -12.57; Ir 0.00 3.01 13.12; Ir 0.00 -3.07 13.12; Ir -3.84 0.59 -13.17; Ir 3.85 0.59 -13.17; Ir -5.77 1.20 12.55; Ir 5.77 1.20 12.55; Ir -1.92 -1.26 13.76; Ir 1.92 -1.26 13.76; Ir -3.85 3.01 13.12; Ir 3.84 3.01 13.12; Ir 0.00 -5.49 -13.17; Ir -5.77 -1.26 13.76; Ir 5.77 -1.26 13.76"}, "run_times": ["relaxations with the learned potential PET-MAD, which propose the guest's sites, 3 runs (108 to 176 atoms): 94 to 315 s each on 16 vCPUs (AMD EPYC).", "r²SCAN relaxation, 4 runs (108 to 109 atoms): 135 to 591 s each on 8 vCPUs (AMD EPYC).", "r²SCAN single point, with a search for lower electronic states, in the DFT code (108 atoms): 302 s on 16 vCPUs (AMD EPYC).", "r²SCAN single point, with a search for lower electronic states, in the DFT code, 3 runs (108 to 176 atoms): 52 to 105 s each on one H200.", "PBEsol stresses of the perfect crystal, for its lattice, in the DFT code (1 atoms): 5 s on 16 vCPUs (AMD EPYC).", "PBEsol single point, with a search for lower electronic states, in the DFT code, 2 runs (108 atoms): 196 to 259 s each on 8 vCPUs (AMD EPYC).", "RPBE stresses of the perfect crystal, for its lattice, in the DFT code (1 atoms): 5 s on 16 vCPUs (AMD EPYC).", "RPBE single point, with a search for lower electronic states, in the DFT code, 2 runs (108 atoms): 175 to 401 s each on 8 vCPUs (AMD EPYC).", "r²SCAN relaxation, 5 runs (176 atoms): 16 to 41 s each on one H100.", "r²SCAN relaxation, 7 runs (176 atoms): 343 to 1,043 s each on 16 vCPUs (AMD EPYC 9755, Intel Xeon, Intel Xeon 6975P-C).", "r²SCAN single point, with a search for lower electronic states, in the DFT code, 6 runs (176 atoms): 1,303 to 3,124 s each on 32 vCPUs (AMD EPYC, Intel Xeon).", "PBEsol single point, with a search for lower electronic states, in the DFT code, 2 runs (176 atoms): 31 to 45 s each on one H100.", "PBEsol single point, with a search for lower electronic states, in the DFT code, 2 runs (176 atoms): 25 to 36 s each on one H200.", "RPBE single point, with a search for lower electronic states, in the DFT code, 2 runs (176 atoms): 35 to 50 s each on one H100.", "RPBE single point, with a search for lower electronic states, in the DFT code, 2 runs (176 atoms): 29 to 41 s each on one H200.", "r²SCAN relaxation (176 atoms): 18 s on one H200.", "r²SCAN single point, with a search for lower electronic states, in the DFT code, 2 runs (176 atoms): 118 to 122 s each on one H100."]}